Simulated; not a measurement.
{"subject": "Diffusion of F as an interstitial along the Σ9 (221)[1-10] symmetric tilt boundary of RuAl (CsCl type)", "series": ["Interstitials diffusing along the Σ9 (221)[1-10] symmetric tilt boundary of RuAl (CsCl type), in which the moving element changes", "Diffusion of F as an interstitial along grain boundaries of RuAl (CsCl type), in which the boundary changes"], "method": "Plane-wave PAW r²SCAN, at a cutoff of 570 eV, with no spin–orbit coupling, zero-point energy, tunnelling or entropy. The periodic cell has 144 sites and one defect, 8.9 Å from its images. Its size is fixed, as are the atoms at its second boundary, 12.2 Å away. The perfect crystal's cell has 128 sites, and meshes that are about as dense. A learned potential proposed the defect's forms and the hops between them, some of several atoms at once, within about 4.5 Å of the boundary. An optimiser of ours then relaxed on r²SCAN's forces the forms that might be lowest, and the forms and saddles of the lowest routes, aiming at 0.03 eV/Å, on 5 k-points and with a Gaussian smearing of 0.25 eV. Those runs had no spin. Hops in which atoms pass from site to site in a ring round the cell, or that take an antisite about half its width from the rest of the defect, were left out. Each relaxed hop was traced from end to end, in steps that move no atom by more than about 1 Å, so a short one may have no points but its ends and its top. No frequencies were calculated. Each energy is a single point on 30 k-points, with a search for lower electronic states, extrapolated from a smearing of 0.15 eV. There the program solves a few k-points and interpolates to the rest, and the search's trials take a coarser mesh. The other methods are such single points on r²SCAN's deciding structures, on 30 k-points, scaled to their own volume of RuAl: PBEsol (510 eV, lengths × 0.9975) and RPBE (510 eV, lengths × 1.0131). Lengths, charges and moments are r²SCAN's. A route is a chain of hops that carries F on without end, at least partly along the named direction, and its migration barrier is its highest point over that defect's lowest form. Each migration barrier counts from the lowest state in its own cell, so where the boundary binds the mover it can have a higher one than the crystal and still carry more.", "known_errors": "In random cases without a gap, a second search, twice as hard and on another potential, changed the easiest direction's value by 0.03 eV on average (2% of the mean value), and by over 0.1 eV in 4 of 32, and the other direction's by 0.02 eV on average (1% of the mean value), and by over 0.1 eV in 3 of 32. In tests, mostly of metals' grain boundaries, a new search in a cell of about twice the area changed the easiest direction's value by 0.15 eV on average (8% of the mean value), and by over 0.1 eV in 7 of 12, and the other direction's by 0.13 eV on average (6% of the mean value), and by over 0.1 eV in 3 of 11. One ordered boundary or interface at 0 K isn't a real one, which is more disordered and has many routes.", "lab_check": "Too few measurements could be compared to pass or fail our migration barriers in conducting compounds. The mean error of r²SCAN was 1.56 eV for 3 loosely measured activation energies of guests in films of TiN (205% of their size, with all of ours too high). Such measurements disagree widely, and a film may have open gaps between its grains.", "clean_boundary": {"method": "r²SCAN", "crystal": "CsCl type", "sigma": 9, "disorientation_deg": 38.94, "energy_J_m2": 1.582, "excess_volume_A": 0.28, "work_of_separation_J_m2": 3.98, "roomiest_hole_radius_A": 2.03, "roomiest_hole_radius_in_the_bulk_A": 1.67, "repeat_in_coincidence_cells": 1, "found_by": "A search of 1,009 trials on interatomic potentials, ranked by the learned PET-MAD, varied the grains' slide, the boundary's number of atoms and its repeat, at the crystal's composition. r²SCAN relaxed the lowest candidates, and this is the lowest of those that ended soundly, or the simplest that ties with it. Another form lies within 3% of its energy."}, "in_the_perfect_crystal": [{"defect": "F as an interstitial", "searched": {"PET-MAD": {"starts": 23, "forms": 2, "paths": 60}, "r²SCAN": {"forms": 2, "paths": 11, "further_tops_looked_at": 5}}, "forms": [{"form": "A", "F": {"neighbours_A": {"Al": [1.89, 1.89], "Ru": [2.11, 2.11]}, "next_atom_beyond_those_A": 2.74, "Voronoi_volume_A3": 10.1, "Bader_charge_e": -0.96, "moment_muB": 0.0}, "over_the_lowest_form_eV": {"r²SCAN": 0.0}}, {"form": "B", "F": {"neighbours_A": {"Al": [1.85, 1.85], "Ru": [2.24, 2.26, 2.27, 2.29]}, "next_atom_beyond_those_A": 3.35, "Voronoi_volume_A3": 9.4, "Bader_charge_e": -0.96, "moment_muB": 0.0}, "over_the_lowest_form_eV": {"r²SCAN": 0.17}}], "main_hops": [{"hop": 1, "between_forms": ["A", "A"], "atoms_that_move_A": [["F", 2.98], ["Ru", 0.9]], "F_at_the_top": {"neighbours_A": {"Al": [1.87, 2.25, 2.28], "Ru": [2.09, 2.09]}, "next_atom_beyond_those_A": 2.63, "Voronoi_volume_A3": 10.2, "Bader_charge_e": -0.96, "moment_muB": 0.0}, "top_over_its_two_ends_eV": {"r²SCAN": [0.12, 0.12]}, "top_over_the_lowest_form_eV": {"r²SCAN": 0.12}}], "lowest_route_in_any_direction": {"hops_in_a_repeat": 2, "repeat_A": 2.98, "highest_hop": 1, "migration_barrier_eV": {"r²SCAN": 0.12, "PBEsol": 0.12, "RPBE": 0.1}}}], "at_the_boundary": [{"defect": "F as an interstitial", "searched": {"PET-MAD": {"starts": 88, "forms": 11, "paths": 74}, "r²SCAN": {"forms": 3, "paths": 5, "further_tops_looked_at": 8}}, "forms": [{"form": "A", "F": {"height_A": 0.49, "neighbours_A": {"Al": [1.85, 2.03]}, "next_atom_beyond_those_A": 2.36, "Voronoi_volume_A3": 12.0, "Bader_charge_e": -0.95}, "over_the_lowest_form_eV": {"r²SCAN": 0.0}}, {"form": "B", "F": {"height_A": 0.01, "neighbours_A": {"Al": [1.87, 1.88]}, "next_atom_beyond_those_A": 2.31, "Voronoi_volume_A3": 10.7, "Bader_charge_e": -1.01}, "over_the_lowest_form_eV": {"r²SCAN": 0.54}}, {"form": "C", "F": {"height_A": 3.15, "neighbours_A": {"Al": [1.96, 1.97]}, "next_atom_beyond_those_A": 2.42, "Voronoi_volume_A3": 12.0, "Bader_charge_e": -0.94}, "atoms_between_sites": ["Al", "F", "Ru"], "host_atoms_well_off_their_sites": 2, "over_the_lowest_form_eV": {"r²SCAN": 1.33}}], "main_hops": [{"hop": 1, "between_forms": ["A", "A"], "atoms_that_move_A": [["Al", 1.31], ["F", 0.99]], "F_at_the_top": {"height_A": 0.01, "neighbours_A": {"Al": [1.81]}, "next_atom_beyond_those_A": 2.25, "Voronoi_volume_A3": 11.2, "Bader_charge_e": -0.98}, "top_over_its_two_ends_eV": {"r²SCAN": [0.3, 0.3]}, "top_over_the_lowest_form_eV": {"r²SCAN": 0.3}}, {"hop": 2, "between_forms": ["A", "B"], "atoms_that_move_A": [["F", 1.47]], "F_at_the_top": {"height_A": 0.03, "neighbours_A": {"Al": [1.88, 1.91]}, "next_atom_beyond_those_A": 2.45, "Voronoi_volume_A3": 10.9, "Bader_charge_e": -1.01}, "top_over_its_two_ends_eV": {"r²SCAN": [0.54, 0.01]}, "top_over_the_lowest_form_eV": {"r²SCAN": 0.54}}, {"hop": 3, "between_forms": ["B", "C"], "atoms_that_move_A": [["F", 3.97], ["Ru", 1.76], ["Al", 0.89]], "F_at_the_top": {"height_A": 1.02, "neighbours_A": {"Al": [1.77, 1.79]}, "next_atom_beyond_those_A": 2.28, "Voronoi_volume_A3": 11.7, "Bader_charge_e": -0.98, "moment_muB": 0.01}, "top_over_its_two_ends_eV": {"r²SCAN": [1.66, 0.87]}, "top_over_the_lowest_form_eV": {"r²SCAN": 2.2}}, {"hop": 4, "between_forms": ["B", "A"], "atoms_that_move_A": [["F", 5.39]], "F_at_the_top": {"height_A": 0.79, "neighbours_A": {"Al": [1.89, 2.44, 2.46, 2.52], "Ru": [2.06, 2.12]}, "next_atom_beyond_those_A": 3.12, "Voronoi_volume_A3": 11.5, "Bader_charge_e": -0.92, "moment_muB": 0.01}, "top_over_its_two_ends_eV": {"r²SCAN": [1.8, 2.33]}, "top_over_the_lowest_form_eV": {"r²SCAN": 2.33}}], "lowest_route_along_[1-10]": {"hops_in_a_repeat": 2, "repeat_A": {"[1-10]": 4.22, "[11-4]": 0.0}, "highest_hop": 3, "migration_barrier_eV": {"r²SCAN": 2.2, "PBEsol": 2.21, "RPBE": 2.08}}, "lowest_route_along_[11-4]": {"hops_in_a_repeat": 3, "repeat_A": {"[1-10]": 2.11, "[11-4]": 6.33}, "highest_hop": 4, "migration_barrier_eV": {"r²SCAN": 2.33, "PBEsol": 2.21, "RPBE": 2.1}}}], "result": {"in the perfect crystal": {"migration_barrier_eV": {"r²SCAN": 0.12, "PBEsol": 0.12, "RPBE": 0.1}}, "along [1-10]": {"migration_barrier_eV": {"r²SCAN": 2.2, "PBEsol": 2.21, "RPBE": 2.08}}, "along [11-4]": {"migration_barrier_eV": {"r²SCAN": 2.33, "PBEsol": 2.21, "RPBE": 2.1}}, "segregation_energy_eV_negative_if_bound": {"r²SCAN": -2.66, "PBEsol": -2.61, "RPBE": -2.5}, "easiest_top_over_the_lowest_state_in_the_perfect_crystal_eV": {"r²SCAN": -0.46, "PBEsol": -0.4, "RPBE": -0.43}, "easiest_direction_less_the_perfect_crystal_eV": {"r²SCAN": 2.08, "PBEsol": 2.09, "RPBE": 1.98}, "agreement": "The methods agree on the sign. In r²SCAN, PBEsol and RPBE the migration barrier is higher along the boundary. They span 0.11 eV, or 5% of the largest.", "with_the_segregation_energy_counted": {"about": "That difference plus the segregation energy is the change in the activation energy of the flux that this defect carries, while it's dilute and in equilibrium with the perfect crystal. A strongly bound one soon fills its sites, and then gains less. Another defect may carry more.", "easiest_direction_less_the_perfect_crystal_eV": {"r²SCAN": -0.58, "PBEsol": -0.51, "RPBE": -0.52}, "agreement": "The methods agree on the sign. In r²SCAN, PBEsol and RPBE that flux has a lower activation energy along the boundary. They span 0.07 eV, or 12% of the largest."}, "log10_rates": {"about": "The common logarithm of (kT/h) exp(−E/kT), per second, with that migration barrier as E. The prefactor is assumed, and entropies and correlation are left out, so it may be off by a few powers of ten. It's for a defect that is already there.", "at_100_C": {"easiest direction": {"r²SCAN": -16.8, "PBEsol": -17.0, "RPBE": -15.2, "spread": 1.8}, "perfect crystal": {"r²SCAN": 11.3, "PBEsol": 11.3, "RPBE": 11.5, "spread": 0.2}}, "at_400_C": {"easiest direction": {"r²SCAN": -3.3, "PBEsol": -3.4, "RPBE": -2.4, "spread": 1.0}, "perfect crystal": {"r²SCAN": 12.2, "PBEsol": 12.2, "RPBE": 12.4, "spread": 0.2}}}}, "structures": {"of": "F as an interstitial, at the boundary, relaxed in r²SCAN", "cell_A": [[6.328, 6.328, 0.0], [-6.328, 6.328, 0.0], [0.0, 0.0, 24.4298]], "boundary_at_z_A": 12.21, "symbols": "Al Al Ru Ru Al Al Ru Al Al Ru Ru Al Al Ru Al Al Ru Ru Al Al Ru Ru Al Ru Al Ru Al Ru Al Ru Al Ru Al Ru Al Ru Al Ru Al Ru Al Al Ru Ru Al Ru Al Ru Al Ru Al Ru Al Ru Al Ru Al Ru Al Ru Al Ru Ru Al Ru Al Ru Al Ru Al Ru Al Ru Al Ru Al Ru Al Ru Al Ru Al Al Ru Ru Al Ru Al Ru Al Ru Al Ru Al Ru Al Ru Al Ru Al Ru Al Ru Ru Al Ru Al Ru Al Ru Al Ru Al Ru Al Ru Al Ru Al Ru Al Ru Al Al Ru Ru Al Ru Al Ru Al Ru Al Ru Al Ru Al Ru Al Ru Al Ru Al Ru F", "lowest_form_A": [[2.11, 9.14, 0.0], [2.11, 12.05, 0.0], [-0.0, 10.54, 0.0], [-0.0, 7.88, 1.26], [-0.0, 12.6, 1.67], [-0.0, 12.6, 22.76], [-0.0, 7.88, 23.16], [4.22, 2.82, 0.0], [4.22, 5.72, 0.0], [2.11, 4.21, 0.0], [2.11, 1.55, 1.26], [2.11, 6.27, 1.67], [2.11, 6.27, 22.76], [2.11, 1.55, 23.16], [6.33, 9.14, 0.0], [6.33, 12.05, 0.0], [4.22, 10.54, 0.0], [4.22, 7.88, 1.26], [4.22, 12.6, 1.67], [4.22, 12.6, 22.76], [4.22, 7.88, 23.16], [2.11, 11.23, 2.18], [0.0, 9.95, 2.64], [2.11, 8.45, 2.93], [-0.0, 7.01, 3.67], [0.0, 11.96, 4.16], [2.11, 10.52, 4.63], [-0.0, 9.14, 5.08], [2.11, 7.78, 5.53], [-0.0, 6.33, 6.09], [0.0, 11.2, 6.65], [2.11, 9.84, 7.11], [-0.0, 8.47, 7.56], [2.11, 7.04, 8.01], [2.11, 11.97, 8.52], [-0.01, 10.55, 9.27], [2.11, 9.05, 9.56], [-0.0, 7.75, 10.02], [2.11, 6.4, 10.44], [2.11, 11.12, 10.94], [0.04, 9.82, 12.17], [-0.03, 6.94, 12.22], [2.11, 8.38, 12.22], [2.11, 11.11, 13.47], [2.11, 6.38, 13.98], [-0.01, 7.76, 14.42], [2.11, 9.04, 14.87], [-0.02, 10.54, 15.18], [2.11, 11.94, 15.92], [2.11, 7.04, 16.42], [-0.01, 8.47, 16.88], [2.11, 9.84, 17.32], [-0.0, 11.2, 17.79], [-0.0, 6.33, 18.34], [2.11, 7.78, 18.9], [0.0, 9.14, 19.36], [2.11, 10.52, 19.8], [0.0, 11.96, 20.28], [-0.0, 7.01, 20.76], [2.11, 8.45, 21.5], [-0.0, 9.95, 21.79], [2.11, 11.23, 22.25], [4.22, 4.9, 2.18], [2.11, 3.62, 2.64], [4.22, 2.12, 2.93], [2.11, 0.68, 3.67], [2.11, 5.64, 4.15], [4.22, 4.19, 4.63], [2.11, 2.81, 5.07], [4.22, 1.44, 5.54], [2.11, -0.01, 6.09], [2.11, 4.88, 6.61], [4.22, 3.51, 7.09], [2.11, 2.11, 7.52], [4.23, 0.68, 8.03], [4.2, 5.65, 8.51], [2.11, 4.18, 9.08], [4.19, 2.71, 9.54], [2.11, 1.42, 10.0], [4.2, 0.07, 10.53], [4.34, 4.77, 10.92], [2.11, 3.38, 12.87], [2.11, 0.63, 12.2], [4.22, 2.15, 12.22], [4.36, 4.78, 13.52], [4.2, 0.08, 13.89], [2.11, 1.37, 14.43], [4.18, 2.7, 14.9], [2.11, 4.23, 15.28], [4.2, 5.66, 15.92], [4.21, 0.68, 16.4], [2.11, 2.13, 16.89], [4.22, 3.52, 17.33], [2.11, 4.89, 17.82], [2.11, -0.0, 18.34], [4.22, 1.45, 18.89], [2.11, 2.82, 19.36], [4.22, 4.19, 19.8], [2.11, 5.64, 20.28], [2.11, 0.68, 20.76], [4.22, 2.12, 21.5], [2.11, 3.62, 21.79], [4.22, 4.9, 22.25], [6.33, 11.23, 2.18], [4.22, 9.95, 2.64], [6.33, 8.45, 2.93], [4.22, 7.01, 3.67], [4.22, 11.96, 4.16], [6.33, 10.52, 4.63], [4.22, 9.14, 5.08], [6.33, 7.77, 5.54], [4.22, 6.33, 6.09], [4.22, 11.21, 6.65], [6.32, 9.84, 7.09], [4.22, 8.47, 7.56], [6.32, 7.01, 8.03], [6.34, 11.98, 8.52], [4.23, 10.55, 9.27], [6.35, 9.03, 9.54], [4.22, 7.75, 10.02], [6.34, 6.4, 10.53], [6.21, 11.1, 10.92], [4.18, 9.82, 12.16], [4.25, 6.94, 12.22], [6.33, 8.48, 12.22], [6.19, 11.11, 13.52], [6.35, 6.41, 13.89], [4.23, 7.76, 14.42], [6.36, 9.03, 14.9], [4.23, 10.54, 15.18], [6.34, 11.99, 15.92], [6.33, 7.01, 16.4], [4.23, 8.47, 16.88], [6.33, 9.84, 17.33], [4.22, 11.2, 17.79], [4.22, 6.34, 18.34], [6.33, 7.78, 18.89], [4.22, 9.14, 19.36], [6.33, 10.52, 19.8], [4.22, 11.96, 20.27], [4.22, 7.01, 20.76], [6.33, 8.44, 21.5], [4.22, 9.95, 21.79], [6.33, 11.23, 22.25], [2.11, 4.82, 11.72]], "top_of_the_easiest_route_A": [[2.11, 9.14, 0.0], [2.11, 12.05, 0.0], [0.0, 10.54, 0.0], [0.0, 7.88, 1.26], [0.0, 12.6, 1.67], [0.0, 12.6, 22.76], [0.0, 7.88, 23.16], [4.22, 2.82, 0.0], [4.22, 5.72, 0.0], [2.11, 4.21, 0.0], [2.11, 1.55, 1.26], [2.11, 6.27, 1.67], [2.11, 6.27, 22.76], [2.11, 1.55, 23.16], [6.33, 9.14, 0.0], [6.33, 12.05, 0.0], [4.22, 10.54, 0.0], [4.22, 7.88, 1.26], [4.22, 12.6, 1.67], [4.22, 12.6, 22.76], [4.22, 7.88, 23.16], [2.11, 11.23, 2.17], [-0.0, 9.95, 2.64], [2.1, 8.45, 2.91], [-0.01, 7.01, 3.68], [-0.0, 11.96, 4.14], [2.1, 10.53, 4.62], [-0.01, 9.14, 5.07], [2.1, 7.77, 5.52], [-0.03, 6.33, 6.1], [-0.0, 11.22, 6.61], [2.1, 9.83, 7.07], [-0.01, 8.44, 7.54], [2.09, 6.97, 7.99], [2.07, 11.96, 8.49], [0.09, 10.5, 9.17], [2.08, 8.94, 9.44], [0.02, 7.73, 10.05], [2.08, 6.32, 10.51], [2.3, 10.85, 10.93], [-0.02, 9.84, 11.95], [0.03, 6.89, 12.25], [2.1, 8.44, 12.25], [2.02, 11.04, 13.51], [2.13, 6.34, 13.95], [0.03, 7.76, 14.45], [2.15, 9.02, 14.94], [0.0, 10.51, 15.25], [2.12, 11.96, 15.93], [2.12, 7.01, 16.44], [0.01, 8.45, 16.91], [2.12, 9.84, 17.37], [0.01, 11.2, 17.82], [0.01, 6.33, 18.36], [2.12, 7.77, 18.92], [0.01, 9.14, 19.38], [2.12, 10.52, 19.82], [0.0, 11.96, 20.29], [0.01, 7.0, 20.77], [2.11, 8.45, 21.52], [0.0, 9.95, 21.8], [2.11, 11.23, 22.26], [4.22, 4.9, 2.17], [2.11, 3.63, 2.62], [4.22, 2.12, 2.92], [2.1, 0.67, 3.66], [2.1, 5.65, 4.1], [4.21, 4.2, 4.62], [2.1, 2.81, 5.04], [4.21, 1.44, 5.53], [2.1, 0.01, 6.09], [2.11, 4.9, 6.47], [4.21, 3.51, 7.08], [2.1, 2.12, 7.52], [4.17, 0.71, 8.08], [4.22, 5.62, 8.49], [2.09, 4.28, 8.94], [4.37, 2.75, 9.49], [2.1, 2.54, 10.5], [4.32, 0.04, 10.52], [4.06, 4.7, 11.0], [2.19, 3.53, 12.84], [2.44, 0.38, 12.25], [4.24, 2.06, 12.26], [4.36, 4.8, 13.52], [4.29, 0.01, 14.03], [2.11, 1.38, 14.39], [4.21, 2.7, 14.9], [2.14, 4.22, 15.32], [4.23, 5.63, 15.95], [4.22, 0.7, 16.44], [2.12, 2.13, 16.89], [4.23, 3.5, 17.36], [2.12, 4.88, 17.84], [2.12, -0.0, 18.35], [4.23, 1.44, 18.92], [2.12, 2.81, 19.37], [4.22, 4.19, 19.82], [2.12, 5.63, 20.3], [2.12, 0.68, 20.77], [4.22, 2.12, 21.51], [2.11, 3.62, 21.8], [4.22, 4.9, 22.26], [6.32, 11.23, 2.17], [4.22, 9.95, 2.63], [6.33, 8.45, 2.91], [4.22, 7.01, 3.67], [4.21, 11.96, 4.14], [6.32, 10.53, 4.61], [4.21, 9.15, 5.06], [6.32, 7.78, 5.51], [4.23, 6.34, 6.08], [4.2, 11.23, 6.62], [6.33, 9.86, 7.06], [4.19, 8.46, 7.54], [6.32, 7.05, 8.03], [6.26, 11.97, 8.54], [4.12, 10.56, 9.22], [6.14, 9.09, 9.44], [4.17, 7.73, 10.04], [6.01, 6.17, 10.34], [6.42, 11.03, 10.97], [4.18, 9.84, 12.71], [4.18, 6.94, 12.25], [6.27, 8.61, 12.35], [6.32, 11.12, 13.53], [6.35, 6.4, 14.0], [4.23, 7.72, 14.46], [6.34, 9.06, 14.94], [4.22, 10.53, 15.31], [6.34, 11.98, 15.93], [6.34, 7.02, 16.44], [4.23, 8.45, 16.91], [6.34, 9.84, 17.36], [4.23, 11.21, 17.83], [4.23, 6.32, 18.37], [6.34, 7.78, 18.92], [4.22, 9.14, 19.38], [6.34, 10.52, 19.82], [4.22, 11.96, 20.3], [4.22, 7.0, 20.77], [6.33, 8.45, 21.51], [4.22, 9.95, 21.8], [6.33, 11.23, 22.26], [1.01, 0.64, 11.2]]}, "run_times": ["search for forms and paths on the learned potential PET-MAD (145 atoms): 1,182 s on 16 vCPUs (AMD EPYC).", "r²SCAN relaxations of forms, paths and saddles in the DFT code, 7 runs (145 atoms): 19 to 103 s each on one H100.", "force constants on the learned potential PET-MAD, from which DFT's optimiser starts, 6 runs (145 atoms): 41 to 90 s each on 8 vCPUs (AMD EPYC, Intel Xeon).", "search for forms and paths on the learned potential PET-MAD, 17 runs (129 to 145 atoms): 3 to 1,260 s each on 8 vCPUs (AMD EPYC, Intel Xeon).", "r²SCAN single point, with a search for lower electronic states, in the DFT code, 11 runs (129 to 145 atoms): 49 to 138 s each on one H100.", "PBEsol stresses of the perfect crystal, for its lattice, in the DFT code (2 atoms): 5 s on 16 vCPUs (AMD EPYC).", "PBEsol single point, with a search for lower electronic states, in the DFT code, 6 runs (129 to 145 atoms): 22 to 30 s each on one H100.", "RPBE stresses of the perfect crystal, for its lattice, in the DFT code (2 atoms): 5 s on 16 vCPUs (AMD EPYC).", "RPBE single point, with a search for lower electronic states, in the DFT code, 6 runs (129 to 145 atoms): 24 to 40 s each on one H100.", "r²SCAN relaxations of forms, paths and saddles in the DFT code, 24 runs (129 atoms): 36 to 2,987 s each on 8 vCPUs (AMD EPYC, AMD EPYC 9755, Intel Xeon, Intel Xeon 6975P-C).", "r²SCAN single point, with a search for lower electronic states, in the DFT code (128 atoms): 607 s on 16 vCPUs (Intel Xeon).", "PBEsol single point, with a search for lower electronic states, in the DFT code (128 atoms): 121 s on 16 vCPUs (AMD EPYC).", "RPBE single point, with a search for lower electronic states, in the DFT code (128 atoms): 146 s on 16 vCPUs (AMD EPYC)."]}